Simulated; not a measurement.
{"title": "Electromigration barriers: the Mo vacancy in Mo", "crystal": {"formula": "Mo", "structure": "bcc", "space group": "Im-3m (229)", "r²SCAN conventional cell's edges in Å, and its angles": [3.151, 3.151, 3.151, 90.0, 90.0, 90.0]}, "method": "Plane-wave PAW DFT in our DFT code, in a periodic cell of 108 sites, at the perfect crystal's lattice at 0 K, with no spin–orbit coupling or zero-point energy. The learned potential PET-MAD proposed the starting structures, and gives none of the values. Structures and vibrations are r²SCAN's, without spin, with 0.25 eV of Gaussian smearing and k-points about 0.24 Å⁻¹ apart. Energies are single points on an interpolated mesh that is three times as fine, extrapolated from 0.15 eV of smearing to none, each with a search for lower electronic and magnetic states at 0.33 Å⁻¹. PBEsol and RPBE take those structures, scaled to their own volumes of the crystal. The smooth cutoff's middle is 450 eV in r²SCAN and 360 eV in the others. Each energy is corrected to zero pressure, by r²SCAN's stress and bulk modulus.", "lab_check": "This method missed its lab check. The main method differed from the measured values of 12 energies of vacancies' formation and migration by 12% on average; 5 elements' activation energies of self-diffusion by 3% on average; 5 elements' diffusion coefficients at high temperatures by a factor of 6.9 on average (all too low); 7 tracers' activation energies in compounds by 27% on average (5 too high); and 4 tracers' diffusion coefficients in compounds by a factor of 110 on average (all too low). Those are in Al, Co, Cu, Mo, MoSi2, Ni2Si, Ni3Al, NiAl, TiAl and W, and we found no firm value for Ru, Rh or Ir. Only the compounds' tracers were outside our limits. Compounds were taken as exactly stoichiometric, though a slight excess of one element can move their energies by more than these misses.", "our_tests": "In r²SCAN, in five or six crystals of high symmetry, cells of over twice the size moved 24 single defects' formation energies by 2% on average (0.13 eV at most), and 10 vacancies' barriers by 2% (0.08 eV). One of those cells' 9 searches for an interstitial missed its lowest form, by 0.2 eV. Denser k-points moved such energies by under 1% on average, and prefactors by up to threefold. A second search, on another potential, repeated 20 of 20 defects' barriers, and VASP's single points differed on 13 by under 1% on average (0.04 eV at most). A search can still miss a lower form or route. ", "about": "As this defect travels it carries 1 Mo atom the other way. A migration barrier is the highest saddle of the lowest route found on which the defect advances without end, over the lowest form that has the same atoms, which needn't lie on that route. How much it carries depends on its number too, so the activation energy adds its formation energy, with atoms taken from or given to the bulk. Rates are from classical harmonic transition-state theory, with the forms in equilibrium with each other, and are poor for barriers under about 0.15 eV. All methods use r²SCAN's vibrations of all the free atoms, in which any mode under 1.0 THz counts as that, but for a saddle's unstable one. Diffusion is that of a walk on the listed hops. A hop with no prefactor of its own takes that of r²SCAN's limiting one, and a form with no vibrations of its own takes the entropy of r²SCAN's lowest. The walk's count of parallel paths can be threefold off. The temperatures stand for a working chip, an accelerated test and the hottest step in making its wiring, at zero pressure. The current's force isn't calculated here. Lengths are in Å, volumes in Å³, charges in e and moments in μB. Bader charges are rough, and are left out where the program found their basins unstable.", "search": {"about": "The potential tried hops of near atoms into an empty site, and of two in a chain where one alone fell back. The defect had to stay within about 5 Å across, with at most three further misplaced atoms or empty sites. It sought no saddle over 7 eV. r²SCAN screened the likely hops by single points, and refined the lowest routes by climbing-image elastic bands.", "on the potential": {"forms": 1, "elastic bands": 3}, "in r²SCAN": {"single points": 3, "relaxations": 1, "elastic bands": 1}}, "formation energy of its lowest form, eV": {"r²SCAN": 3.12, "PBEsol": 3.02, "RPBE": 2.79, "spread": "0.32 eV, or 11% of their mean size"}, "supercell": [[-9.4523, -9.4523, 0.0], [-9.4523, 0.0, -9.4523], [9.4523, 0.0, -9.4523]], "perfect crystal, in r²SCAN": {"Mo": {"mean Bader volume": 15.6}}, "forms, with energies over each method's lowest": [{"form": 1, "energy, eV": {"r²SCAN": 0.0, "PBEsol": 0.0, "RPBE": 0.0}, "in r²SCAN": {"parts": [{"part": "Mo vacancy", "neighbours": {"Mo": "8 at 2.71, 6 at 3.12"}, "neighbours in the perfect cell": {"Mo": "8 at 2.73, 6 at 3.15"}}], "structure": {"elements, in order": "Mo107", "positions": [[-11.0226, -7.8769, -14.1837], [-7.8771, -7.8769, -14.2114], [-6.3111, -6.3109, -15.7632], [-4.7313, -4.7314, -17.3291], [-4.7314, -7.877, -14.1836], [-14.1836, -7.877, -11.0225], [-11.0291, -7.877, -11.029], [-9.4523, -6.3017, -12.604], [-7.877, -4.7314, -14.1836], [-7.8769, -7.877, -11.0343], [-6.3017, -6.3016, -12.6041], [-4.7385, -4.7386, -14.1908], [-3.1507, -3.1508, -15.7581], [-1.5703, -1.5702, -17.3293], [-4.7249, -7.8769, -11.0292], [-3.1508, -6.3058, -12.6031], [-1.5823, -4.7192, -14.1715], [-1.5704, -7.8769, -11.0226], [-14.2113, -7.8771, -7.8769], [-12.6041, -6.3017, -9.4521], [-11.0346, -4.7193, -11.0345], [-11.0344, -7.877, -7.8768], [-9.454, -6.2999, -9.4539], [-7.8769, -4.7248, -11.029], [-6.3059, -3.1508, -12.6031], [-4.7192, -1.5824, -14.1715], [-7.8769, -7.877, -7.8767], [-6.2999, -6.2999, -9.4539], [-4.7192, -4.7192, -11.0347], [-3.1508, -3.1508, -12.6032], [-1.563, -1.5631, -14.1908], [0.0093, 0.0095, -15.7634], [-4.7194, -7.8769, -7.8769], [-3.1499, -6.3016, -9.4523], [-1.563, -4.7384, -11.0155], [0.0043, -3.1507, -12.6031], [1.5754, -1.5702, -14.1837], [-1.5426, -7.8768, -7.877], [0.0095, -6.3109, -9.443], [1.5755, -4.7313, -11.0225], [-12.6041, -6.3017, -6.3016], [-11.0291, -4.7249, -7.8768], [-9.4523, -3.1498, -9.4522], [-7.877, -1.5702, -11.0225], [-11.0292, -7.877, -4.7247], [-9.454, -6.2999, -6.2998], [-7.8769, -4.7194, -7.8769], [-6.3016, -3.1498, -9.4523], [-4.7383, -1.5631, -11.0154], [-3.1507, 0.0042, -12.6031], [-7.8769, -7.877, -4.7193], [-6.2999, -6.2999, -6.2998], [-4.7248, -4.7247, -7.8769], [-3.1508, -3.1507, -9.4481], [-1.5822, -1.5823, -11.0347], [0.0001, 0.0001, -12.604], [-4.7247, -7.877, -4.7246], [-3.1499, -6.3016, -6.3017], [-1.5703, -4.7313, -7.877], [0.0002, -3.1517, -9.4522], [1.5754, -1.5768, -11.029], [3.1506, 0.0001, -12.604], [0.0094, -6.311, -6.311], [1.5754, -4.7591, -7.8769], [3.1507, -3.1518, -9.4522], [4.7331, -1.5824, -11.0345], [-9.4522, -3.1498, -6.3017], [-7.8769, -1.5425, -7.877], [-6.311, 0.0094, -9.443], [-9.4522, -6.3017, -3.1499], [-7.8769, -4.7247, -4.7247], [-6.3016, -3.1498, -6.3016], [-4.7313, -1.5702, -7.8769], [-3.1517, 0.0001, -9.4522], [-7.877, -7.8769, -1.5426], [-6.3016, -6.3016, -3.1498], [-4.7192, -4.7192, -4.7191], [-3.1508, -3.1507, -6.3058], [-1.5767, -1.5768, -7.8769], [-0.0016, -0.0017, -9.4539], [-3.1507, -6.3058, -3.1507], [-1.5631, -4.7384, -4.7383], [0.0001, -3.1518, -6.3016], [1.5755, -1.5822, -7.8768], [3.1524, -0.0017, -9.4539], [3.1507, -3.1518, -6.3016], [4.7276, -1.5769, -7.8768], [6.3024, 0.0001, -9.4522], [-6.311, 0.0093, -6.3111], [-6.3058, -3.1508, -3.1508], [-4.7385, -1.563, -4.7384], [-3.1518, 0.0, -6.3016], [-6.3109, -6.3111, 0.0094], [-4.7384, -4.7386, -1.5629], [-3.1509, -3.1508, -3.1507], [-1.5824, -1.5824, -4.7191], [-0.0016, -0.0017, -6.2998], [0.0042, -3.1508, -3.1507], [1.5754, -1.5769, -4.7247], [3.1525, -0.0017, -6.2998], [6.3025, 0.0001, -6.3017], [-3.1508, 0.0042, -3.1508], [-3.1508, -3.1509, 0.0043], [-1.5632, -1.5632, -1.563], [0.0, 0.0001, -3.1498], [3.1507, 0.0001, -3.1499], [0.0094, 0.0096, 0.0094]]}}}], "hops, with energies likewise": [{"hop": 1, "from form": 1, "to form": 1, "moves": ["Mo goes 2.7 Å along about ⟨111⟩, from Mo's site to Mo's site"], "saddle, eV": {"r²SCAN": 1.34, "PBEsol": 1.25, "RPBE": 1.18}, "r²SCAN Vineyard prefactor from form 1, THz": 16.0}], "directions": {"in any direction": {"the hops in one period of r²SCAN's route, each in some orientation and sense": [1], "limiting hop": {"r²SCAN": 1, "PBEsol": 1, "RPBE": 1}, "migration barrier, eV": {"r²SCAN": 1.34, "PBEsol": 1.25, "RPBE": 1.18, "spread": "0.15 eV, or 12% of their mean size"}, "activation energy, with its formation, eV": {"r²SCAN": 4.45, "PBEsol": 4.27, "RPBE": 3.98, "spread": "0.48 eV, or 11% of their mean size"}, "r²SCAN migration volume": 0.2, "r²SCAN barrier in the fixed cell, with the structures' own k-points and smearing, eV": {"our DFT code": 1.38, "VASP's single points on our DFT code's structures": 1.38}, "rates": {"r²SCAN unstable mode, i THz": 1.6, "r²SCAN Vineyard prefactor from form 1, in the fixed cell, THz": 16.0, "prefactor with thermal expansion, as used, THz": 17.0, "log10 of the passages over one such saddle each way, per second, over the number of defects in the lowest form": {"100 °C": {"r²SCAN": -4.8, "PBEsol": -3.7, "RPBE": -2.7, "spread": 2.1}, "300 °C": {"r²SCAN": 1.5, "PBEsol": 2.2, "RPBE": 2.8, "spread": 1.3}, "400 °C": {"r²SCAN": 3.2, "PBEsol": 3.9, "RPBE": 4.4, "spread": 1.2}}}, "log10 of the defect's own diffusion coefficient at 300 °C, in cm²/s": {"r²SCAN": -13.5, "PBEsol": -12.8, "RPBE": -12.2}, "limiting saddle, in r²SCAN": {"moving atoms": [{"element": "Mo", "off the straight line": 0.0, "neighbours": {"Mo": "3 at 2.65, 3 at 2.69, 3 at 3.25"}, "Bader charge": 0.13, "Bader volume": 17.9}], "structure": {"elements, in order": "Mo107", "positions": [[-11.0291, -7.883, -14.1736], [-7.9003, -7.9004, -14.1201], [-6.9463, -6.9462, -16.3981], [-4.7464, -4.7465, -17.3251], [-4.7465, -7.8728, -14.1988], [-14.1736, -7.883, -11.0291], [-11.0235, -7.8696, -11.0235], [-9.4614, -6.2952, -12.5968], [-7.8728, -4.7465, -14.1988], [-7.8725, -7.8726, -11.0112], [-6.3043, -6.3043, -12.6424], [-4.7436, -4.7436, -14.1959], [-3.1553, -3.1553, -15.7594], [-1.5681, -1.5681, -17.3207], [-4.7197, -7.8758, -11.0324], [-3.1553, -6.3071, -12.6076], [-1.5802, -4.7231, -14.1754], [-1.5682, -7.8684, -11.0204], [-14.1203, -7.9003, -7.9003], [-12.5968, -6.2952, -9.4613], [-11.0282, -4.7146, -11.0282], [-11.0112, -7.8725, -7.8725], [-9.4516, -6.2954, -9.4516], [-7.8758, -4.7197, -11.0324], [-6.3071, -3.1553, -12.6076], [-4.7231, -1.5802, -14.1754], [-7.8683, -7.8683, -7.8683], [-6.2974, -6.2974, -9.4624], [-4.7231, -4.7231, -11.0325], [-3.1668, -3.1668, -12.6191], [-1.5694, -1.5694, -14.1874], [0.0353, 0.0353, -15.772], [-4.7132, -7.8777, -7.8777], [-3.1432, -6.3004, -9.455], [-1.5694, -4.7351, -11.0217], [-0.0098, -3.1486, -12.6009], [1.5693, -1.5768, -14.1736], [-1.5411, -7.8762, -7.8761], [0.0352, -6.3197, -9.4171], [1.5693, -4.7213, -11.0291], [-12.6424, -6.3043, -6.3043], [-11.0324, -4.7197, -7.8758], [-9.4537, -3.1488, -9.4537], [-7.8684, -1.5682, -11.0205], [-11.0325, -7.8758, -4.7197], [-9.4625, -6.2974, -6.2973], [-7.8777, -4.7132, -7.8777], [-6.3004, -3.1432, -9.455], [-4.7351, -1.5694, -11.0217], [-3.1486, -0.0098, -12.6009], [-7.8777, -7.8777, -4.7132], [-6.303, -6.303, -6.303], [-4.724, -4.724, -7.8807], [-3.1486, -3.1486, -9.4621], [-1.581, -1.581, -11.0333], [0.0002, 0.0002, -12.5968], [-4.724, -7.8808, -4.7239], [-3.1539, -6.3029, -6.3028], [-1.5768, -4.7213, -7.883], [0.0002, -3.1446, -9.4521], [1.5828, -1.5712, -11.0235], [3.1572, -0.009, -12.5968], [-0.0127, -6.2868, -6.2868], [1.552, -4.6679, -7.9003], [3.1572, -3.1445, -9.4613], [4.7377, -1.5759, -11.0282], [-9.455, -3.1432, -6.3003], [-7.8762, -1.5411, -7.8761], [-6.3197, 0.0352, -9.4171], [-9.455, -6.3004, -3.1432], [-7.8807, -4.724, -4.7239], [-6.3029, -3.1539, -6.3029], [-4.7213, -1.5768, -7.8829], [-3.1446, 0.0002, -9.4521], [-7.8762, -7.8762, -1.541], [-6.3029, -6.3029, -3.1539], [-4.724, -4.724, -4.7239], [-3.153, -3.153, -6.3085], [-1.5712, -1.5712, -7.8695], [0.0003, 0.0003, -9.452], [-3.153, -6.3086, -3.1529], [-1.5798, -4.7247, -4.7247], [-0.009, -3.1445, -6.2951], [1.5798, -1.5589, -7.8725], [3.1569, 0.0007, -9.4516], [3.148, -3.1901, -6.3043], [4.7326, -1.5801, -7.8757], [6.3035, -0.0014, -9.4537], [-6.2868, -0.0127, -6.2868], [-6.3086, -3.153, -3.1529], [-4.7247, -1.5798, -4.7247], [-3.1445, -0.009, -6.2951], [-6.2868, -6.2869, -0.0126], [-4.7247, -4.7248, -1.5798], [-3.1486, -3.1486, -3.1486], [-1.5759, -1.5759, -4.7146], [0.0007, 0.0007, -6.2954], [0.0072, -3.1525, -3.1525], [1.5765, -1.5802, -4.7197], [3.155, -0.0102, -6.2973], [6.3091, -0.0027, -6.3003], [-3.1525, 0.0072, -3.1525], [-3.1525, -3.1525, 0.0072], [-1.5566, -1.5567, -1.5566], [-0.0014, -0.0014, -3.1488], [3.152, -0.0027, -3.1432], [0.0055, 0.0055, 0.0056]]}}}}, "repeated in a cell of 250 sites, with no vibrations": {"formation energy, eV": {"r²SCAN": 3.08, "PBEsol": 2.98, "RPBE": 2.76}, "migration barrier, eV": {"in any direction": {"r²SCAN": 1.37, "PBEsol": 1.26, "RPBE": 1.2}}}, "for reference, copper's vacancy, calculated alike": {"migration barrier, eV": {"r²SCAN": 0.81, "PBEsol": 0.82, "RPBE": 0.69}, "activation energy, with its formation, eV": {"r²SCAN": 1.96, "PBEsol": 2.07, "RPBE": 1.68}}, "run_times": ["r²SCAN relaxation of the crystal, and its stresses in each functional, in our DFT code (1 atoms): 15 s on 16 vCPUs (AMD EPYC).", "r²SCAN relaxation in our DFT code, 4 runs (107 to 250 atoms): 10 to 19 s each on one H200.", "r²SCAN single point, with a search for lower electronic states, in our DFT code, 6 runs (107 to 250 atoms): 27 to 48 s each on one H200.", "PBEsol single point, with a search for lower electronic states, in our DFT code, 6 runs (107 to 250 atoms): 15 to 28 s each on one H200.", "RPBE single point, with a search for lower electronic states, in our DFT code, 6 runs (107 to 250 atoms): 22 to 26 s each on one H200.", "r²SCAN vibrations in our DFT code, 4 runs (107 to 108 atoms): 11 to 204 s each on one H200.", "search for forms and paths on a learned potential, 2 runs (107 to 249 atoms): 61 to 151 s each on 16 vCPUs (Intel Xeon).", "r²SCAN single points on proposed structures in our DFT code, 2 runs (107 to 249 atoms): 12 to 24 s each on one H200.", "r²SCAN climbing-image elastic band in our DFT code, 2 runs (107 to 249 atoms): 33 to 112 s each on one H200."]}